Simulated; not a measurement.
{"series": "Mg in place of W at the dislocations of W", "what_changes": "the dislocation", "about": "These values are gathered from the members' own records, and the series may have further members that aren't given here. A pair of members is compared in the methods that have both. The methods disagree on it if two put it in opposite orders, each by more than any stated margin, and it's otherwise too close to tell if one is within that margin. Signs are counted likewise. A percentage is null where the mean size is within the margin. Agreement between methods doesn't show that they're right.", "quantities": [{"quantity": "the binding energy at the best place found, in eV (positive for attraction)", "methods_and_checks": ["Plane-wave PAW DFT, on periodic arrays of dislocations 1 to 4 nm apart. PBEsol relaxed the structures, or RPBE those of Fe, Co and Ni, and the other methods are single points. This kind of calculation narrowly missed its check against measurements. r²SCAN gave 9 of 13 bindings within a factor of 1.5 (median error 18%), while H in Al, N in Fe, O in Ta and Ag in Al were 36 to 70% too weak. Differences between like cases had 13 of 16 signs right, but a median error of 53%, where 50% was allowed. That covers only the hosts Al, Fe, Ni, Cu, Ag, Ta and W."], "members": [{"member": "1/2⟨111⟩ 71° mixed dislocation", "PBEsol": 0.61, "r²SCAN": 0.67, "RPBE": 0.62}, {"member": "1/2⟨111⟩ edge dislocation", "PBEsol": 0.87, "r²SCAN": 1.01, "RPBE": 0.92}, {"member": "1/2⟨111⟩ screw dislocation", "PBEsol": 0.43, "r²SCAN": 0.5, "RPBE": 0.43}, {"member": "⟨100⟩ edge dislocation", "PBEsol": 1.15, "r²SCAN": 1.16, "RPBE": 1.1}], "agreement": {"margin": 0.03, "all methods": {"on_each_member's_sign": {"agree": 4, "disagree": 0}, "on_each_pair's_order": {"agree": 6, "disagree": 0}}, "r²SCAN against PBEsol": {"on_each_member's_sign": {"agree": 4, "disagree": 0}, "on_each_pair's_order": {"agree": 6, "disagree": 0}, "mean_difference": 0.07, "mean_absolute_difference_as_percent_of_the_mean_size": 9.2, "mean_absolute_difference_in_changes_between_members_as_percent_of_their_mean_size": 16.5}, "RPBE against PBEsol": {"on_each_member's_sign": {"agree": 4, "disagree": 0}, "on_each_pair's_order": {"agree": 6, "disagree": 0}, "mean_difference": 0.0025, "mean_absolute_difference_as_percent_of_the_mean_size": 3.6, "mean_absolute_difference_in_changes_between_members_as_percent_of_their_mean_size": 12.8}}}]}